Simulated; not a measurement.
{"series": "Interstitials diffusing along the (011) twin boundary of HfO2 (monoclinic)", "what_changes": "the moving element or its charge", "about": "These values are gathered from the members' own records, and the series may have further members that aren't given here. A pair of members is compared in the methods that have both. The methods disagree on it if two put it in opposite orders, each by more than any stated margin, and it's otherwise too close to tell if one is within that margin. Signs are counted likewise. A percentage is null where the mean size is within the margin. Agreement between methods doesn't show that they're right.", "quantities": [{"quantity": "migration barrier in the easiest direction, in eV", "methods_and_checks": ["r²SCAN forms and saddles in the DFT code, from a learned potential's search, with the other methods as single points on those structures, scaled to their own lattices. They're at 0 K, with one defect in a small periodic cell. Each migration barrier counts from the lowest state in its own cell, so a boundary that binds the mover can have a higher one than the crystal and still carry more. A migration barrier leaves out the cost of forming the defect. A charged cell has no correction for its images. No antisites were sought. DD-PBE0 is a dielectric-dependent hybrid, whose share of exact exchange, 0.22, is one over r²SCAN's electronic permittivity of the host. This sort missed its lab check, of migration barriers in oxides. The mean error of r²SCAN was 2.69 eV for 6 measured activation energies, none in HfO₂ (75% of their size, with all of ours too low). Differences between movers in one oxide were off by 2.33 eV, or 166% of their measured size. A measured one can include the cost of forming the defect, which a migration barrier doesn't."], "members": [{"member": "H as an interstitial, at charge +1", "note": "For H as an interstitial, at the boundary: the two grains differ in potential, which draws its charge to one side, and which a real boundary's space charge would partly screen.", "r²SCAN": 0.95, "HSE06": 0.96, "DD-PBE0": 0.96, "PBEsol": 0.88}, {"member": "H as an interstitial, at charge -1", "note": "For H as an interstitial, at the boundary: its route along [100] passes a form with an atom on another element's site, and such routes weren't sought systematically. For H as an interstitial, at the boundary: the two grains differ in potential, which draws its charge to one side, and which a real boundary's space charge would partly screen.", "r²SCAN": 1.45, "HSE06": 1.42, "DD-PBE0": 1.4, "PBEsol": 1.42}, {"member": "the O interstitial, at charge -2", "note": "For the O interstitial, at the boundary: the two grains differ in potential, which draws its charge to one side, and which a real boundary's space charge would partly screen.", "r²SCAN": 1.09, "HSE06": 1.1, "DD-PBE0": 1.09, "PBEsol": 1.02}, {"member": "Cu as an interstitial, at charge +1", "note": "For Cu as an interstitial, at the boundary: the two grains differ in potential, which draws its charge to one side, and which a real boundary's space charge would partly screen.", "r²SCAN": 2.1, "HSE06": 2.13, "DD-PBE0": 2.11, "PBEsol": 2.07}, {"member": "Cu as an interstitial, at charge +2", "note": "For Cu as an interstitial, at the boundary: its lowest form also has O of the clean cell over 0.7 Å from any site, as when the guest pushes an atom aside or takes its place. The relaxed hops of its routes don't pass that form, so its barriers assume equilibrium between the forms, and leaving it may take more. For Cu as an interstitial, at the boundary: it probably lies lower just beyond the searched zone, so it may not stay at the boundary. For Cu as an interstitial, at the boundary: the two grains differ in potential, which draws its charge to one side, and which a real boundary's space charge would partly screen.", "r²SCAN": 2.62, "HSE06": 2.78, "DD-PBE0": 2.74, "PBEsol": 2.5}, {"member": "La as an interstitial, or on a site beside an interstitial Hf atom, at charge +3", "note": "For La as an interstitial, or on a site beside an interstitial Hf atom, at the boundary: the two grains differ in potential, which draws its charge to one side, and which a real boundary's space charge would partly screen.", "r²SCAN": 4.88, "HSE06": 4.98, "DD-PBE0": 4.94, "PBEsol": 4.59}, {"member": "the Hf interstitial, at charge +4", "note": "For the Hf interstitial, at the boundary: the two grains differ in potential, which draws its charge to one side, and which a real boundary's space charge would partly screen.", "r²SCAN": 1.69, "HSE06": 1.68, "DD-PBE0": 1.66, "PBEsol": 1.57}], "agreement": {"margin": 0.05, "all methods": {"on_each_member's_sign": {"agree": 7, "disagree": 0}, "on_each_pair's_order": {"agree": 21, "disagree": 0}}, "HSE06 against r²SCAN": {"on_each_member's_sign": {"agree": 7, "disagree": 0}, "on_each_pair's_order": {"agree": 21, "disagree": 0}, "mean_difference": 0.0386, "mean_absolute_difference_as_percent_of_the_mean_size": 2.4, "mean_absolute_difference_in_changes_between_members_as_percent_of_their_mean_size": 5.2}, "DD-PBE0 against r²SCAN": {"on_each_member's_sign": {"agree": 7, "disagree": 0}, "on_each_pair's_order": {"agree": 21, "disagree": 0}, "mean_difference": 0.0171, "mean_absolute_difference_as_percent_of_the_mean_size": 1.9, "mean_absolute_difference_in_changes_between_members_as_percent_of_their_mean_size": 4.5}, "PBEsol against r²SCAN": {"on_each_member's_sign": {"agree": 7, "disagree": 0}, "on_each_pair's_order": {"agree": 21, "disagree": 0}, "mean_difference": -0.104, "mean_absolute_difference_as_percent_of_the_mean_size": 4.9, "mean_absolute_difference_in_changes_between_members_as_percent_of_their_mean_size": 6.5}}}, {"quantity": "migration barrier in the easiest direction less the perfect crystal's, in eV", "methods_and_checks": ["r²SCAN forms and saddles in the DFT code, from a learned potential's search, with the other methods as single points on those structures, scaled to their own lattices. They're at 0 K, with one defect in a small periodic cell. Each migration barrier counts from the lowest state in its own cell, so a boundary that binds the mover can have a higher one than the crystal and still carry more. A migration barrier leaves out the cost of forming the defect. A charged cell has no correction for its images. No antisites were sought. DD-PBE0 is a dielectric-dependent hybrid, whose share of exact exchange, 0.22, is one over r²SCAN's electronic permittivity of the host. This sort missed its lab check, of migration barriers in oxides. The mean error of r²SCAN was 2.69 eV for 6 measured activation energies, none in HfO₂ (75% of their size, with all of ours too low). Differences between movers in one oxide were off by 2.33 eV, or 166% of their measured size. A measured one can include the cost of forming the defect, which a migration barrier doesn't."], "members": [{"member": "H as an interstitial, at charge +1", "note": "For H as an interstitial, at the boundary: the two grains differ in potential, which draws its charge to one side, and which a real boundary's space charge would partly screen.", "r²SCAN": 0.42, "HSE06": 0.43, "DD-PBE0": 0.43, "PBEsol": 0.38}, {"member": "H as an interstitial, at charge -1", "note": "For H as an interstitial, at the boundary: its route along [100] passes a form with an atom on another element's site, and such routes weren't sought systematically. For H as an interstitial, at the boundary: the two grains differ in potential, which draws its charge to one side, and which a real boundary's space charge would partly screen.", "r²SCAN": -0.18, "HSE06": -0.21, "DD-PBE0": -0.22, "PBEsol": -0.14}, {"member": "the O interstitial, at charge -2", "note": "For the O interstitial, at the boundary: the two grains differ in potential, which draws its charge to one side, and which a real boundary's space charge would partly screen.", "r²SCAN": 0.86, "HSE06": 0.86, "DD-PBE0": 0.86, "PBEsol": 0.8}, {"member": "Cu as an interstitial, at charge +1", "note": "For Cu as an interstitial, at the boundary: the two grains differ in potential, which draws its charge to one side, and which a real boundary's space charge would partly screen.", "r²SCAN": 0.24, "HSE06": 0.24, "DD-PBE0": 0.23, "PBEsol": 0.25}, {"member": "Cu as an interstitial, at charge +2", "note": "For Cu as an interstitial, at the boundary: its lowest form also has O of the clean cell over 0.7 Å from any site, as when the guest pushes an atom aside or takes its place. The relaxed hops of its routes don't pass that form, so its barriers assume equilibrium between the forms, and leaving it may take more. For Cu as an interstitial, at the boundary: it probably lies lower just beyond the searched zone, so it may not stay at the boundary. For Cu as an interstitial, at the boundary: the two grains differ in potential, which draws its charge to one side, and which a real boundary's space charge would partly screen.", "r²SCAN": -0.56, "HSE06": -0.56, "DD-PBE0": -0.55, "PBEsol": -0.43}, {"member": "La as an interstitial, or on a site beside an interstitial Hf atom, at charge +3", "note": "For La as an interstitial, or on a site beside an interstitial Hf atom, at the boundary: the two grains differ in potential, which draws its charge to one side, and which a real boundary's space charge would partly screen.", "r²SCAN": 2.34, "HSE06": 2.37, "DD-PBE0": 2.34, "PBEsol": 2.23}, {"member": "the Hf interstitial, at charge +4", "note": "For the Hf interstitial, at the boundary: the two grains differ in potential, which draws its charge to one side, and which a real boundary's space charge would partly screen.", "r²SCAN": -0.59, "HSE06": -0.6, "DD-PBE0": -0.59, "PBEsol": -0.61}], "agreement": {"margin": 0.05, "all methods": {"on_each_member's_sign": {"agree": 7, "disagree": 0}, "on_each_pair's_order": {"agree": 20, "disagree": 0, "too_close_to_tell": 1}}, "HSE06 against r²SCAN": {"on_each_member's_sign": {"agree": 7, "disagree": 0}, "on_each_pair's_order": {"agree": 20, "disagree": 0, "too_close_to_tell": 1}, "mean_difference": 0.0, "mean_absolute_difference_as_percent_of_the_mean_size": 1.5, "mean_absolute_difference_in_changes_between_members_as_percent_of_their_mean_size": 1.8}, "DD-PBE0 against r²SCAN": {"on_each_member's_sign": {"agree": 7, "disagree": 0}, "on_each_pair's_order": {"agree": 20, "disagree": 0, "too_close_to_tell": 1}, "mean_difference": -0.00429, "mean_absolute_difference_as_percent_of_the_mean_size": 1.3, "mean_absolute_difference_in_changes_between_members_as_percent_of_their_mean_size": 1.6}, "PBEsol against r²SCAN": {"on_each_member's_sign": {"agree": 7, "disagree": 0}, "on_each_pair's_order": {"agree": 20, "disagree": 0, "too_close_to_tell": 1}, "mean_difference": -0.00714, "mean_absolute_difference_as_percent_of_the_mean_size": 7.9, "mean_absolute_difference_in_changes_between_members_as_percent_of_their_mean_size": 7.9}}}]}